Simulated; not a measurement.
{"formula": "FrRb2PtO2", "space_group": "Pnnm", "property": "magnetic ground state among collinear orders", "method": {"name": "r²SCAN+rVV10", "program": "dft", "known_error": "On insulators without a U in our tests, it told rightly whether a magnet has a net moment or is an antiferromagnet in 124 of 135, missed measured ordered moments by 0.4 μB on average, and gave an order to 9 of 22 that really have none."}, "notes": ["The moments are spins alone, and a site's is that within a sphere whose radius is about 0.4 of its atom's shortest bond.", "The values with spin–orbit coupling rest on a further run, with no atom moved and the spins started along c. All the others leave it out.", "Nearly all the compounds of Fr from which the hull is built are copies of like elements' compounds, so a missing competing phase is likelier than usual.", "Without a U, the gap in r²SCAN+rVV10 of a compound with moments on an open d shell can be several times too narrow.", "The magnetic orders were compared without spin–orbit coupling, which is strong on Pt, and can change which is lowest."], "caution": "Some of these results are doubtful; see the notes after them.", "structure": {"cell": {"a": 6.145, "b": 10.851, "c": 4.766}, "sites": [["Fr", "2a", 0, 0, 0], ["Rb", "4g", 0.4286, 0.2258, 0], ["Pt", "2c", 0, 0.5, 0], ["O", "4g", 0.2243, 0.6253, 0]], "relaxed_in": "r²SCAN+rVV10", "starting_structure": "a guess, made by putting other elements into another crystal's structure, with its cell estimated from like compounds, by learned potentials and a fit to DFT's volumes"}, "values": {"magnetic_order": "antiferromagnetic", "kind_of_order_is_decided_in_this_method": false, "net_moment_μB_per_formula_unit": 0.0, "site_moments_μB": {"Pt": [0.39, -0.39], "O": [0.21, -0.21]}, "with_spin_orbit": {"sizes_of_spin_moments_μB": {"Pt": 0.29, "O": 0.16}}, "without_it_on_the_same_k_points": {"sizes_of_spin_moments_μB": {"Pt": 0.39, "O": 0.21}}, "list_of_orders": [{"order": "the ground state's order (spins opposed in all of the Pt–Pt pairs at 4.77 Å, all at 6.14 Å and half at 6.68 Å)", "energy_meV_per_magnetic_atom": -0.5}, {"order": "spins opposed in all of the Pt–Pt pairs at 4.77 Å, none at 6.14 Å and half at 6.68 Å", "energy_meV_per_magnetic_atom": -0.2}, {"order": "parallel spins", "energy_meV_per_magnetic_atom": 0}, {"order": "spins opposed in none of the Pt–Pt pairs at 4.77 Å, none at 6.14 Å and half at 6.68 Å", "energy_meV_per_magnetic_atom": 0.0}]}, "ground_state": {"method": "r²SCAN+rVV10", "program": "dft", "energy_above_hull_meV_per_atom": 2}, "notes_on_the_results": {"notes": ["By their coarse meshes of k-points, the list's energies can be several meV off.", "The lowest orders that were compared lie within 1 meV per magnetic atom of each other, so in this method the crystal would order only below about 10 K, if at all, unless other pairs of spins couple more strongly.", "The magnetic order is undecided, since the lowest states are too close to rank with confidence. One of them has a net moment of 1.0 μB per formula unit, and the values are for another. Spins are opposed in all of the Pt–Pt pairs at 4.77 Å and in all at 6.14 Å. The spins form alternating (101) layers, 3.8 Å apart.", "This is the lowest state found from seven collinear starts. The list's distances and energies, per Pt, are from rougher runs with fewer k-points, on the structure relaxed from parallel spins. With the full k-points, and relaxed only where that promised a gain, this state lies 0.4 meV per Pt below parallel spins. Relaxing this order promised next to no gain, so its structure is the one to which the parallel start relaxed. The gap depends on the order: in r²SCAN+rVV10 and on the same k-points, another state, with a net moment of 1.0 μB per formula unit, has a gap that is 0.08 eV narrower. The list leaves out further states, from +0.1 up.", "The ground state's band edges weren't searched for again with spin–orbit coupling, so its gap with that may be too wide."]}}